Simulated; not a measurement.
{"reaction": "Si(CH3)3(N(CH3)2) + Si2H6 → SiH(CH3)2(N(CH3)2) + CH3SiH2SiH3", "what": "Exchange of ligands in the gas: CH3 on Si changes places with H on the Si of Si2H6.", "about": "One reaction of two uncharged molecules in the gas. The first is a precursor for atomic layer or chemical vapour deposition, a fragment of one or the product of its earlier exchanges, and the other a co-reactant, etchant, by-product or radical that it may meet. Such reactions run where doses overlap, and are only analogues of those on a surface. The reaction was listed by rule, so the same pair may react faster in another way, and its molecules may never have been made. Each is taken as a monomer, though some, such as BH3 and many of Al's, dimerise. Formulas show which atoms are joined, and no multiple bonds.", "method": {"program": "PySCF 2.15.1, in Gaussian basis sets with density fitting. Elements beyond Kr have scalar-relativistic core potentials, and lighter ones no relativity.", "search": "The learned potential OrbMol-v2 searched each molecule's shapes, conformers and spins. It sought the path from random guesses with the bonds half made, and by drawing the free molecules together, and followed each saddle down on both sides. Isomers of one complex are taken to interconvert freely.", "structures": "The lowest few forms of each molecule and the lowest path's saddles were relaxed in ωB97X-D3(BJ), in def2-TZVP with def2-SVP on C and H. So were that path's intermediates, and the reactants' complex and the deepest one where the potential binds them by over 34 kJ/mol, in one whole spin. That functional also gave the harmonic vibrations (by finite differences), the dipoles, the Mayer bond orders and the Hirshfeld charges, whose free atoms are spherical, spin-restricted Hartree–Fock ones.", "energies": "Single points on those structures in def2-TZVPD, with no counterpoise correction. ωB97M-V is the main method, and each molecule has the spin that is lowest in it. Open shells are unrestricted, and so is a singlet saddle, pair's complex or molecule with a partly filled d shell, where ωB97X-D3(BJ) finds that lower. Those states were tested for stability only in that functional, from which the others start. The d⁰ molecules of Cr, Ru and Os were tested too, unless a doubt says otherwise, but are taken as open shells only where all four functionals prefer that by 8 kJ/mol or more, since exact exchange favours it. Other singlet molecules are restricted and untested. r²SCAN has no exact exchange, and usually puts barriers too low. Spin–orbit coupling is left out, but for the levels of free O, OH and halogen atoms, which are from separate first-order PBE0 runs in our DFT code.", "CCSD(T)": "On restricted Hartree–Fock orbitals with a frozen core, in def2-TZVPP, plus MP2's change on going to def2-QZVPP. It isn't extrapolated to a complete basis. Transition metals' outer s and p shells, and the d shells of Ga to Br and In to I, are correlated in these valence bases with no counterpoise correction, which overbinds their saddles and complexes (by up to 26 kJ/mol, or 39%, in a few tests in MP2).", "thermal_terms": "Ideal gases at 1 bar, of rigid rotors with unscaled harmonic vibrations, each in one conformer. The entropy of modes under about 100 cm⁻¹ is damped by Grimme's formula. All the methods share these terms.", "rates": "Transition-state theory from the free reactants over each saddle, with Eckart's tunnelling. That is in series with their meeting, as hard spheres 5 Å across, and with the products' parting, by detailed balance with such a meeting (or for a single product, with its falling apart at kT/h). They're forward rates, in the limit of high pressure, with any complex in a steady state. An error of 10 kJ/mol changes one eightfold at 300 °C. The shared entropies' error can be tenfold too, and isn't in the spread."}, "known_errors": ["Against measurements on small molecules, ωB97M-V missed three of our five marks. Its reaction enthalpies are off by 7 kJ/mol on average (8%) in 27 cases with no transition metal, which passed, and by 20 (24%) in 14 with one, which missed. Its 16 rates of abstraction are off threefold on average, which passed. Its 12 other rates are off twentyfold, and their changes between like cases by 106%, which missed. The worst are its only two of transition metals: Ti(NMe2)4 with NH3 is ten million times too slow, for no known reason, and Fe(CO)4 with H2, which changes spin, 20,000 times too fast. Its 20 activation energies are off by 7 kJ/mol (42%), which missed. In that order CCSD(T), which lacks that Ti case, is off by 6%, 16%, elevenfold, eightfold and 21%. Four more cases have no calculated rate. Nearly all the rates are of silanes and germanes, and none is of Mo, W, Ru, Rh or Ir, nor of an exchange between centres, a silylation, an addition to an oxo or a transfer of O.", "In 47 random cases with a rate, most of them small, a separate search from other random starts gave one over ten times higher in 1 (2%), by 300,000 times, and over ten times lower in 2.", "DFT refines only the potential's lowest saddle for a stage, unless that fails. "], "molecules": {"Si(CH3)3(N(CH3)2)": {"spin": "singlet", "reacting_bonds": ["Si–C 1.87 Å, order 1.13"], "charges_e": ["Si +0.41"], "dipole_D": 0.31, "symmetry_number": 1}, "Si2H6": {"spin": "singlet", "reacting_bonds": ["Si–H 1.49 Å, order 0.95"], "charges_e": ["Si +0.20"], "dipole_D": 0.0, "symmetry_number": 6}, "SiH(CH3)2(N(CH3)2)": {"spin": "singlet", "reacting_bonds": ["Si–H 1.49 Å, order 0.94"], "charges_e": ["Si +0.39"], "dipole_D": 0.85, "symmetry_number": 1}, "CH3SiH2SiH3": {"spin": "singlet", "reacting_bonds": ["Si–C 1.88 Å, order 1.11"], "charges_e": ["Si +0.23"], "dipole_D": 0.92, "symmetry_number": 1}}, "reaction_enthalpy_at_298_K_kJ_mol": {"ωB97M-V": 8.7, "PW6B95-D3(BJ)": 6.4, "PBE0-D3(BJ)": 6.8, "r²SCAN-D4": 7.9, "CCSD(T)": 8.7, "range": "2.3 kJ/mol, of values near zero", "signs": "agree"}, "of_which_zero_point_kJ_mol": 2.4, "reaction_entropy_at_298_K_J_mol_K": 22.8, "ωB97M-V_reaction_free_energy_at_1_bar_kJ_mol": {"100 °C": 0.4, "200 °C": -1.6, "300 °C": -3.5, "400 °C": -5.4}, "paths": [{"whole_spin": "singlet", "tries": 160, "path": "The lowest found. A lower one may exist.", "stages": [{"saddle_between": "the reactants' complex and the products' complex, by descents on the potential, whose saddle is like this one", "imaginary_mode_cm-1": "419i", "enthalpy_over_the_free_reactants_at_298_K_kJ_mol": {"ωB97M-V": 273.7, "PW6B95-D3(BJ)": 259.3, "PBE0-D3(BJ)": 257.1, "r²SCAN-D4": 262.2, "range": "16.6 kJ/mol, 6% of their mean size", "signs": "agree"}, "of_which_zero_point_kJ_mol": 11.1, "entropy_at_298_K_J_mol_K": -191.2, "parting": ["Si–C 2.22 Å, order 0.49", "Si–H 1.62 Å, order 0.45"], "forming": ["Si–H 1.74 Å, order 0.38", "Si–C 2.12 Å, order 0.64"], "other_bonds_between_the_two": ["Si–Si 2.66 Å, order 0.28"], "charge_on_the_first_reactants_atoms_e": 0.15, "structure_Å": "C 0.00 0.00 0.00; H 0.36 1.02 0.16; H 0.87 -0.62 -0.29; H -0.36 -0.39 0.98; N -1.03 -0.04 -1.02; C -1.48 -1.40 -1.25; H -1.89 -1.87 -0.33; H -2.27 -1.43 -2.01; H -0.65 -2.04 -1.60; Si -2.06 1.33 -1.34; C -0.81 2.74 -1.29; H -0.62 3.12 -0.28; H 0.14 2.40 -1.72; H -1.20 3.58 -1.88; C -3.31 0.67 0.36; H -3.49 -0.15 -0.36; H -4.29 0.73 0.87; H -2.59 0.35 1.12; C -2.90 0.93 -2.96; H -2.34 0.18 -3.54; H -2.99 1.85 -3.55; H -3.93 0.55 -2.80; Si -3.64 2.76 0.27; H -3.27 2.58 -1.30; H -3.63 2.66 1.78; H -2.89 4.05 0.17; Si -5.85 2.97 -0.43; H -6.80 3.32 0.66; H -6.29 1.68 -1.03; H -5.95 4.01 -1.49"}]}], "rates": {"°C": [100, 200, 300, 400], "log10_rate_constant_cm3_per_molecule_and_s": {"ωB97M-V": [-54.7, -46.5, -41.2, -37.4], "PW6B95-D3(BJ)": [-52.7, -44.9, -39.8, -36.2], "PBE0-D3(BJ)": [-52.4, -44.7, -39.6, -36.1], "r²SCAN-D4": [-53.1, -45.2, -40.1, -36.5], "range": [2.3, 1.8, 1.6, 1.3]}, "ωB97M-V_log10_chance_per_collision": [-45.3, -37.1, -31.8, -28.0], "ωB97M-V_limited_at_300_°C_by": "a saddle", "ωB97M-V_tunnelling_factor_at_the_highest_saddle": [1.1, 1.1, 1.0, 1.0]}, "run_times": ["search over shapes, conformers and spins, with the learned potential OrbMol-v2, 4 runs (8 to 22 atoms): 12 to 74 s each on 4 vCPUs (AMD EPYC, Intel Xeon).", "ωB97X-D3(BJ) relaxations and vibrations, and single points in four functionals, in PySCF, 2 runs (19 to 22 atoms): 431 to 660 s each on 8 vCPUs (AMD EPYC).", "ωB97X-D3(BJ) relaxations and vibrations, and single points in four functionals, in PySCF, 2 runs (8 to 11 atoms): 60 to 149 s each on 4 vCPUs (AMD EPYC).", "search for a reaction's path, with the learned potential OrbMol-v2, 2 runs (30 atoms): 1,392 to 1,478 s each on 16 vCPUs (AMD EPYC).", "ωB97X-D3(BJ) saddle search and vibrations, and single points in four functionals, in PySCF (30 atoms): 1,775 s on 16 vCPUs (AMD EPYC).", "CCSD(T) in a triple-zeta basis, and MP2 in that and a quadruple-zeta one, in PySCF (22 atoms): 2,165 s on 32 vCPUs (AMD EPYC).", "CCSD(T) in a triple-zeta basis, and MP2 in that and a quadruple-zeta one, in PySCF (8 atoms): 59 s on 4 vCPUs (AMD EPYC).", "CCSD(T) in a triple-zeta basis, and MP2 in that and a quadruple-zeta one, in PySCF (19 atoms): 1,846 s on 16 vCPUs (Intel Xeon).", "CCSD(T) in a triple-zeta basis, and MP2 in that and a quadruple-zeta one, in PySCF (11 atoms): 127 s on 8 vCPUs (AMD EPYC)."]}